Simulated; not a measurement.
{"property": "cleavage", "host": "BN", "host_structure": "layered hexagonal", "plane": "(0 0 0 1)", "series": ["The cleavage of layered hexagonal BN", "The cleavage of layered hexagonal crystals on (0 0 0 1)"], "definition": "The work of separation is the energy to part the crystal at a cut, per unit area, and so is the sum of the two new faces' energies. The rigid one moves the two sides apart with no atom relaxed, and the traction is its slope with the opening. The cut is the one with the lowest relaxed work that was found in the plane's own cell, and the lowest work also counts any wider cell that was searched. Griffith's toughness is the stress intensity at which a sharp mode-I crack on this plane releases the lowest work, by anisotropic elasticity in plane strain. It is given as a range over the directions of the crack's front. It leaves out lattice trapping and plastic flow, so a ductile metal's real toughness is far higher. The z axis is the plane's normal, so a slab's upper face is (0 0 0 1).", "method": "r²SCAN+rVV10 in VASP 6.6.1 (a patched build), on 12 atoms that are 19.6 Å thick, in a cell of 2.50 × 2.50 Å at 60°, with about 12.5 Å of vacuum once they're apart. The learned potential PET-MAD ranked 2 cuts of the plane's own cell, and searched the lowest for other forms, in 34 relaxations from shakes and bursts of heat. It searched 1 doubled cell and the 2×2 one likewise, for reconstructions and stepped cuts, in 663 more. r²SCAN+rVV10 then relaxed the starts that are listed, and every value and structure here is DFT's. No atom was added or removed, and a reconstruction of a longer period would be missed. Forms in which N or O pairs as in a molecule were left out, where there was any other. Proposed forms in which a layer peels off were left out, since in a metastable crystal they begin another phase. So were clean faces on which the search's heat or hard shakes had put an atom on another element's site, or sunk one metal below another, which takes diffusion. The slab's middle, with 4 of its atoms, was held as in the crystal. The rest was relaxed on 81 k-points, and the energy is on 225 k-points, with Gaussian smearing of 0.1 eV and, where its faces differ, a dipole correction. A relaxation had that only if the slab has a gap and its two vacuum levels differ by over 1 eV. The closed cell has the same points in the plane, and its cut was opened by lengthening its third vector, with fewer points along that as it opens. All values are from plane waves to 600 eV and the PAW datasets B_GW and N_GW_new. Stresses were corrected for the basis's Pulay stress. The clean cells were run without spin. rev-vdW-DF2 and optB88-vdW repeated the key energies, and the traction at r²SCAN+rVV10's peak, as single points on its structures, strained to their own lattices. The other functionals had the starting moments of r²SCAN+rVV10's magnetic states, and tried no others. Bader's charges are from critic2. Neighbours are listed out to 1.76 Å, or to 1.22 times the nearest one's distance if that is more, and gaps are those on the k-mesh. There is no spin–orbit coupling, zero-point motion or temperature.", "known_errors": "On the cases calculated so far, the main method missed its check against published measurements, most of them taken from abstracts or at second hand: Griffith's toughness was off by 31% (0.18 MPa√m) at the median of 37 measured planes of brittle crystals, and too low in 25, and the order was right in 92% of the pairs whose measurements differ by over 30%. The plane of lowest toughness was one that is seen to cleave most readily in 36 of 47 crystals. In a sample of planes, a finer k-mesh or a thicker slab moved the work by under 1%, but by 3% where a face reconstructs deeply. Single points in a second code, our DFT code, on the same structures gave most works within 2%, and all within about 4%. With dispersion a slab still attracts its images: twice the vacuum raised such functionals' works by up to 0.013 J/m², which is 3% of a layered crystal's. A harder search of the wider cells was then added wherever a wider form competes, except in metallic elements, but such a plane may have a still lower one. The traction is that of the cut of the lowest rigid work, and on the learned potential another cut's peak is over 10% lower in 4% of planes. ", "rigid_work_of_separation_J_per_m2": {"r2SCAN+rVV10": 0.408, "rev-vdW-DF2": 0.373, "optB88-vdW": 0.444}, "relaxed_work_of_separation_J_per_m2": {"r2SCAN+rVV10": 0.407, "rev-vdW-DF2": 0.372, "optB88-vdW": 0.444}, "agreement_on_the_lowest_work": "The methods span 0.072 J/m², or 18% of their mean size.", "peak_traction_GPa": {"r2SCAN+rVV10": 2.36, "rev-vdW-DF2": 2.15, "optB88-vdW": 2.33}, "agreement_on_the_traction": "The methods span 0.21 GPa, or 9% of their mean size.", "opening_at_the_peak_r2SCAN+rVV10_ang": 0.6, "Griffith_toughness_r2SCAN+rVV10_MPa_sqrt_m": [0.11, 0.11], "stiffness_along_the_normal_r2SCAN+rVV10_GPa": 37, "cut": {"bonds_broken_in_the_cell": "none", "outermost_atoms": "1 B + 1 N on both faces", "gap_between_its_atomic_planes_ang": 3.26}, "perfect_crystal_r2SCAN+rVV10": {"space_group": "P6_3/mmc (194)", "conventional_cell_to_which_the_indices_refer": {"a_ang": 2.499, "c_ang": 6.526, "gamma": 120.0}, "gap_eV": 4.77, "atoms": [{"element": "B", "neighbours_ang": "3 N at 1.443", "bader_charge_e": 2.28}, {"element": "N", "neighbours_ang": "3 B at 1.443", "bader_charge_e": -2.28}]}, "rigid_opening_r2SCAN+rVV10": {"columns": ["opening_ang", "energy_J_per_m2", "traction_GPa", "gap_eV"], "rows": ["0 | 0.0 | 0.01 | 4.84", "0.15 | 0.011 | 1.34 | 4.85", "0.3 | 0.037 | 2.02 | 4.86", "0.45 | 0.069 | 2.33 | 4.86", "0.55 | 0.092 | 2.36 | 4.87", "0.6 | 0.104 | 2.36 | 4.87", "0.8 | 0.148 | 2.23 | 4.87", "1.05 | 0.197 | 1.76 | 4.88", "1.4 | 0.25 | 1.28 | 4.88", "1.9 | 0.301 | 0.78 | 4.81", "2.6 | 0.341 | 0.41 | 4.78", "3.6 | 0.37 | 0.21 | 4.87", "apart | 0.408 | – | 4.88"]}, "starts_on_the_coarser_mesh_r2SCAN+rVV10": [{"start": "the rigid cut", "work_J_per_m2": 0.41, "ended": "as the one given"}, {"start": "a shake of the best", "work_J_per_m2": 0.41}, {"start": "the potential's lowest", "cells": 2, "work_J_per_m2": 0.41}], "relaxed_slab_r2SCAN+rVV10": {"slab_gap_eV": 4.88, "ionisation_energy_of_the_highest_filled_level_which_may_be_a_surface_state_eV": 6.08, "outermost_atoms_of_either_face": [{"element": "B", "depth_ang": 0.0, "moved_outwards_ang": 0.03, "moved_sideways_ang": 0.0, "neighbours_ang": "3 N at 1.443", "bader_charge_e": 2.27}, {"element": "N", "depth_ang": 0.0, "moved_outwards_ang": 0.03, "moved_sideways_ang": 0.0, "neighbours_ang": "3 B at 1.443", "bader_charge_e": -2.27}], "structure": {"cell_ang": [[2.499, 0.0, 0.0], [1.25, 2.164, 0.0], [0.0, 0.0, 28.8]], "atoms_ang": ["B -1.250 -0.721 6.221", "N -1.250 0.721 6.220", "B -1.250 0.721 9.512", "N -1.250 -0.721 9.511", "B -1.250 -0.721 12.776", "N -1.250 0.721 12.776", "B -1.250 0.721 16.039", "N -1.250 -0.721 16.039", "B -1.250 -0.721 19.304", "N -1.250 0.721 19.304", "B -1.250 0.721 22.594", "N -1.250 -0.721 22.596"]}}, "run_times": ["r²SCAN+rVV10 relaxation of the crystal, in VASP (4 atoms): 187 s on 16 vCPUs (AMD EPYC).", "a search of cuts and their faces on the learned potential PET-MAD (12 atoms): 71 s on 16 vCPUs (Intel Xeon).", "r²SCAN+rVV10 relaxation of a slab, in VASP, 3 runs (12 to 24 atoms): 97 to 969 s each on 16 vCPUs (AMD EPYC, Intel Xeon).", "r²SCAN+rVV10 relaxation of a slab, from a shake, in VASP (12 atoms): 376 s on 16 vCPUs (AMD EPYC).", "r²SCAN+rVV10 single point of the closed cell, in VASP (12 atoms): 73 s on 16 vCPUs (AMD EPYC).", "r²SCAN+rVV10 single point of a slab, in VASP, 2 runs (12 atoms): 57 to 97 s each on 16 vCPUs (AMD EPYC).", "r²SCAN+rVV10 single point of a partly opened cut, in VASP, 11 runs (12 atoms): 51 to 120 s each on 16 vCPUs (AMD EPYC).", "rev-vdW-DF2 relaxation of the crystal, in VASP (4 atoms): 55 s on 16 vCPUs (Intel Xeon).", "rev-vdW-DF2 single point of the closed cell, in VASP (12 atoms): 29 s on 16 vCPUs (AMD EPYC).", "rev-vdW-DF2 single point of a slab, in VASP, 2 runs (12 atoms): 29 to 39 s each on 16 vCPUs (AMD EPYC).", "rev-vdW-DF2 single point of a partly opened cut, in VASP (12 atoms): 49 s on 16 vCPUs (Intel Xeon).", "optB88-vdW relaxation of the crystal, in VASP (4 atoms): 56 s on 16 vCPUs (AMD EPYC).", "optB88-vdW single point of the closed cell, in VASP (12 atoms): 35 s on 16 vCPUs (AMD EPYC).", "optB88-vdW single point of a slab, in VASP, 2 runs (12 atoms): 47 to 52 s each on 16 vCPUs (AMD EPYC).", "optB88-vdW single point of a partly opened cut, in VASP (12 atoms): 44 s on 16 vCPUs (AMD EPYC).", "a search of faces in a wider cell on the learned potential PET-MAD, 2 runs (24 to 48 atoms): 645 to 2,103 s each on 16 vCPUs (AMD EPYC, Intel Xeon).", "r²SCAN+rVV10 phonons and stiffness of the unstrained crystal, in VASP (32 atoms): 590 s on 32 vCPUs (AMD EPYC)."]}